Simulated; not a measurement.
{"formula": "Zr2NiRh", "space_group": "Amm2", "property": "Bader charges", "method": {"name": "r²SCAN, with Bader's analysis of the density", "program": "our DFT code", "known_error": "In our tests on over 100 crystals, our DFT code's and VASP's mean charges of an element differed by 0.01 e in the median, and by about 0.3 e at most, in perchlorates, where our DFT code's match a calculation with all the electrons."}, "notes": ["A Bader charge is not an oxidation state: in a salt it's usually smaller, and in an alloy it also counts how the atoms share the space.", "Our own script averages the atoms' charges, and gives any maximum of the density on a bond between two like atoms of a non-metal or metalloid to those atoms.", "Electrons between the atoms, as in an electride, count as an atom's unless the density has a maximum there."], "structure": {"cell": {"a": 4.173, "b": 3.319, "c": 10.053}, "sites": [["Zr", "2a", 0, 0, 0], ["Zr", "2b", 0.5, 0, 0.2811], ["Ni", "2a", 0, 0, 0.7302], ["Rh", "2b", 0.5, 0, 0.553]], "relaxed_in": "r²SCAN", "starting_structure": "a guess, made by putting other elements into another crystal's structure, and relaxing or resizing it with learned potentials"}, "values": {"mean_charges_e": {"Zr": 1.52, "Ni": -1.31, "Rh": -1.74}, "mean_basin_volumes_Å3": {"Zr": 14.3, "Ni": 18.6, "Rh": 22.4}}, "ground_state": {"method": "r²SCAN", "program": "our DFT code", "energy_above_hull_meV_per_atom": 18, "magnetic_order": "none"}, "run_times": {"this_property": ["Our DFT code, r²SCAN single point with Bader charges (4 atoms, 3,000 k-points): 47 s on 4 vCPUs (AMD EPYC)."]}}